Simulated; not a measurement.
{"material": "P-3m1 La₂O₂S(0001) on Fm-3m HfO₂(111)", "family": "junctions of semiconductors and insulators", "design": {"substrate": "HfO2 Fm-3m", "film": "La2O2S", "fit": 1}, "method": "One abrupt interface between two stoichiometric slabs in vacuum, at 0 K, with the film strained to the substrate. Indices are on the axes of each space group's standard setting. Each crystal was relaxed beforehand in r²SCAN+rVV10 in VASP. The learned potential PET-MAD ranked its faces and endings, and with D3 chose the arrangement, and but for magnetic metals and some other magnets set the film's thinning and inner displacements and each slab's far face, which DFT holds as they are. r²SCAN+rVV10 in our DFT code (PAW, 480 eV, dipole correction) relaxed up to 6 Å on each side of the interface, and the same atoms of each slab alone, for up to three pairs of endings. The values are those of the pair with the highest work of separation less the cost of its two cuts, which is the potential's less what the bare slabs gain in DFT. Band edges are those of the unstrained bulk crystals in HSE06, plus any spin–orbit shift from r²SCAN in VASP, lined up by the atoms' potentials in each slab's middle, and followed to the interface along any field there.", "check_against_measurements": {"summary": "The valence offsets were compared with published measurements on 103 pairs, whatever face was measured, and the conduction offsets on 40, many of them derived from measured gaps. They were 0.91 and 0.93 eV off (root mean square). Half of the valence offsets were within 0.38 eV, but 19 missed by over 1 eV, and the worst by 3.9 eV. Sorted afterwards, those with a face that is said to be made neutral by a partly filled plane, or with a warning of a field, did no better than predicting no change, and those with a gap of over 6 eV were about 1.2 eV off. The work and the dipole are unchecked. About a fifth of the library was added after this comparison: most of its magnets, ordered alloys and semimetals, every crystal of over 24 atoms, and those with Pr, Nd or a noble gas.", "properties": {"valence offset": {"bar": "missed, with a mean error in a change of 0.92 eV, against a bar of 0.35 and 1.76 for predicting no change", "least_change_taken_as_resolved": "0.95 eV"}, "conduction offset": {"bar": "missed, with a mean error in a change of 0.70 eV, against a bar of 0.35 and 1.42 for predicting no change", "least_change_taken_as_resolved": "0.95 eV"}}}, "known_limit": "Our DFT code often warns that a k-mesh, which is shifted off Γ, lacks the crystal's symmetry. For 107 bulk crystals with that warning, the HSE06 gaps were within 0.1 eV of VASP's. Its effect on the slabs is untested.", "warnings": ["Nothing tests how far the two crystals would react in time, or whether this interface could be grown. Other faces, endings or oxygen contents can give very different values."], "caution": "Some of these results are doubtful; see the notes after them.", "substrate": {"formula": "HfO2", "space_group": "Fm-3m", "lattice_lengths_A": [5.038, 5.038, 5.038], "face": "(111)", "cells_in_the_ending": 1, "outer_planes_before_relaxing": "O, Hf at 0.7 Å, O at 1.5 Å, O at 2.9 Å", "on_the_relaxed_bare_face": "each element's outermost atom lies at a depth of 0.0 Å for O and 0.8 Å for Hf", "hse06_gap_eV": 5.43, "r2scan_rvv10_gap_without_spin_orbit_coupling_eV": 4.29, "spin_orbit_coupling_included": true, "bare_ionisation_energy_eV": 7.86, "bare_electron_affinity_eV": 2.43}, "film": {"formula": "La2O2S", "space_group": "P-3m1", "lattice_lengths_A": [4.042, 4.042, 6.931], "face": "(0001)", "cells_in_the_ending": 1, "outer_planes_before_relaxing": "O, La at 0.6 Å, S at 2.6 Å", "on_the_relaxed_bare_face": "each element's outermost atom lies at a depth of 0.0 Å for O, 0.5 Å for La and 2.5 Å for S", "note": "The lattice lengths are the unstrained crystal's, and the bare levels the strained film's.", "hse06_gap_eV": 4.08, "r2scan_rvv10_gap_without_spin_orbit_coupling_eV": 3.34, "spin_orbit_coupling_included": true, "bare_ionisation_energy_eV": 5.53, "bare_electron_affinity_eV": 1.45}, "fit": "3 cells of La₂O₂S(0001) on 4 of HfO₂(111), with [01-10] along [10-1], in 44.0 Å² and 129 atoms; the film is strained by +1.8% and +1.8% in the plane and −1.4% along its normal", "values": {"valence_offset_eV": 0.77, "conduction_offset_eV": -0.58, "work_of_separation_J_per_m2": 1.65, "shortest_distance_across_A": 2.07, "interface_dipole_eV": -1.56, "alignment": "straddling (type I), with the lower conduction edge in La₂O₂S and the higher valence edge in La₂O₂S"}, "standard_errors": {}, "definitions": {"valence_offset_eV": "The film's valence edge less the substrate's.", "conduction_offset_eV": "The film's conduction edge less the substrate's.", "work_of_separation_J_per_m2": "The energy to part the interface into two relaxed slabs, with the film still strained.", "shortest_distance_across_A": "The shortest distance between an atom of the substrate and one of the film.", "interface_dipole_eV": "How far joining raises the film's levels against the substrate's, from where a common vacuum level puts them."}, "search": ["the learned potential PET-MAD, with D3's dispersion, relaxed 32 placings, and has a work of separation of 1.71 J/m² for this one", "HfO₂ ends, before relaxing and in one cell of its face, in O, Hf at 0.7 Å, O at 1.5 Å, O at 2.9 Å", "La₂O₂S ends, before relaxing and in one cell of its face, in O, La at 0.6 Å, S at 2.6 Å"], "other_endings": [], "bonding": "shortest distance across 2.07 Å (O–Hf, the film's atom first); contacts within 1.17 times their covalent radii and 0.7 Å of both atoms' shortest: O–Hf 6.8 per nm² at 2.07–2.23 Å, La–O 13.6 per nm² at 2.48–3.02 Å, La–Hf 2.3 per nm² at 3.22 Å", "structure": {"cell_A": [[7.125, 0.0, 0.0], [-3.562, 6.17, 0.0], [0.0, 0.0, 53.76]], "symbols": "O Hf O O Hf O O Hf O O Hf O O Hf O O Hf O O Hf O O Hf O O Hf O O Hf O O Hf O O Hf O O Hf O O Hf O O Hf O O Hf O O Hf O O Hf O O Hf O O Hf O O Hf O O Hf O O Hf O O Hf O O Hf O O Hf O O Hf O O Hf O O La S La O O La S La O O La S La O O La S La O O La S La O O La S La O O La S La O O La S La O O La S La O", "substrate_atoms": 84, "positions_from_the_learned_potential_A": [[0.0, 2.06, 7.15], [3.56, 6.16, 7.95], [1.78, 1.03, 8.68], [3.56, 6.17, 10.08], [1.78, 1.03, 10.83], [-0.0, 2.06, 11.55], [1.78, 1.03, 13.02], [0.0, 2.06, 13.75], [-0.0, 0.0, 14.48], [0.0, 2.06, 15.93], [-0.0, 0.0, 16.66], [1.78, 1.03, 17.39], [-0.0, 0.0, 18.84], [1.78, 1.03, 19.57], [0.0, 2.06, 20.29], [1.83, 1.31, 21.71], [0.02, 2.03, 22.4], [0.36, 0.21, 23.35], [-0.45, 1.98, 25.67], [3.6, 6.03, 25.51], [1.82, 0.83, 25.97], [-1.78, 5.14, 7.15], [5.34, 3.08, 7.95], [0.0, 4.11, 8.68], [5.34, 3.08, 10.08], [-0.01, 4.11, 10.83], [-1.78, 5.14, 11.55], [-0.0, 4.11, 13.02], [-1.78, 5.14, 13.75], [-1.78, 3.09, 14.48], [-1.78, 5.14, 15.93], [-1.78, 3.09, 16.66], [-0.0, 4.11, 17.39], [-1.78, 3.09, 18.84], [-0.0, 4.11, 19.57], [-1.78, 5.14, 20.29], [0.02, 4.1, 21.69], [-1.84, 4.98, 22.59], [-1.7, 3.0, 23.2], [-1.84, 4.85, 24.83], [4.9, 2.98, 25.65], [0.42, 4.52, 26.43], [3.56, 2.06, 7.15], [-0.0, 6.16, 7.95], [5.34, 1.03, 8.68], [0.0, 6.17, 10.08], [5.34, 1.03, 10.83], [3.56, 2.06, 11.55], [5.34, 1.03, 13.02], [3.56, 2.06, 13.75], [3.56, 0.0, 14.48], [3.56, 2.06, 15.93], [3.56, 0.0, 16.66], [5.34, 1.03, 17.39], [3.56, 0.0, 18.84], [5.34, 1.03, 19.57], [3.56, 2.06, 20.29], [5.35, 0.92, 21.81], [3.65, 1.94, 22.47], [-0.2, 6.07, 23.16], [3.45, 2.07, 24.53], [-0.0, 6.1, 25.28], [4.31, 1.17, 26.85], [1.78, 5.14, 7.15], [1.78, 3.08, 7.95], [3.56, 4.11, 8.68], [1.78, 3.08, 10.08], [3.56, 4.11, 10.83], [1.78, 5.14, 11.55], [3.56, 4.11, 13.02], [1.78, 5.14, 13.75], [1.78, 3.09, 14.48], [1.78, 5.14, 15.93], [1.78, 3.09, 16.66], [3.56, 4.11, 17.39], [1.78, 3.09, 18.84], [3.56, 4.11, 19.57], [1.78, 5.14, 20.29], [3.41, 4.05, 21.99], [1.65, 5.06, 22.52], [1.21, 3.24, 23.68], [1.84, 5.83, 24.47], [1.48, 2.88, 25.69], [3.09, 4.07, 26.1], [2.79, 4.22, 46.61], [5.17, 0.11, 46.06], [0.42, 0.12, 44.12], [2.79, 4.23, 42.18], [5.17, 0.12, 41.57], [2.8, 4.23, 39.81], [5.17, 0.12, 39.19], [0.42, 0.12, 37.27], [2.8, 4.23, 35.35], [5.17, 0.12, 34.73], [2.8, 4.23, 32.97], [5.16, 0.11, 32.34], [0.45, 0.11, 30.56], [2.9, 4.19, 28.55], [7.08, 0.04, 27.59], [2.79, 0.11, 46.61], [1.61, 2.17, 46.06], [3.98, 2.17, 44.12], [2.79, 0.11, 42.18], [1.61, 2.18, 41.57], [2.8, 0.12, 39.81], [1.61, 2.17, 39.19], [3.99, 2.17, 37.27], [2.8, 0.12, 35.35], [1.61, 2.18, 34.73], [2.8, 0.12, 32.97], [1.61, 2.18, 32.34], [3.98, 2.1, 30.4], [2.44, 0.22, 28.28], [1.58, 2.42, 27.92], [-0.77, 2.17, 46.61], [-1.96, 4.22, 46.06], [0.42, 4.23, 44.12], [-0.77, 2.17, 42.18], [-1.95, 4.23, 41.57], [-0.76, 2.17, 39.81], [-1.95, 4.23, 39.19], [0.42, 4.23, 37.27], [-0.76, 2.17, 35.35], [-1.95, 4.23, 34.73], [-0.76, 2.17, 32.97], [-1.94, 4.23, 32.34], [0.38, 4.31, 30.37], [-0.72, 2.11, 28.48], [-1.98, 3.79, 27.62]], "relaxed_positions_A": [[0.0, 2.06, 7.15], [3.56, 6.16, 7.95], [1.78, 1.03, 8.68], [3.56, 6.17, 10.08], [1.78, 1.03, 10.83], [-0.0, 2.06, 11.55], [1.78, 1.03, 13.02], [0.0, 2.06, 13.75], [0.0, 0.0, 14.48], [0.0, 2.06, 15.93], [0.0, 0.0, 16.66], [1.78, 1.03, 17.39], [0.0, 0.0, 18.84], [1.78, 1.03, 19.57], [0.0, 2.06, 20.29], [1.84, 1.28, 21.69], [0.02, 2.03, 22.41], [0.35, 0.2, 23.34], [-0.46, 1.98, 25.65], [3.59, 6.02, 25.53], [1.81, 0.83, 25.94], [-1.78, 5.14, 7.15], [5.34, 3.08, 7.95], [0.0, 4.11, 8.68], [5.34, 3.08, 10.08], [-0.01, 4.11, 10.83], [-1.78, 5.14, 11.55], [0.0, 4.11, 13.02], [-1.78, 5.14, 13.75], [-1.78, 3.09, 14.48], [-1.78, 5.14, 15.93], [-1.78, 3.09, 16.66], [0.0, 4.11, 17.39], [-1.78, 3.09, 18.84], [0.0, 4.11, 19.57], [-1.78, 5.14, 20.29], [0.04, 4.11, 21.67], [-1.85, 4.99, 22.59], [-1.7, 3.01, 23.12], [-1.86, 4.82, 24.82], [4.89, 2.98, 25.73], [0.39, 4.52, 26.44], [3.56, 2.06, 7.15], [-0.0, 6.16, 7.95], [5.34, 1.03, 8.68], [0.0, 6.17, 10.08], [5.34, 1.03, 10.83], [3.56, 2.06, 11.55], [5.34, 1.03, 13.02], [3.56, 2.06, 13.75], [3.56, 0.0, 14.48], [3.56, 2.06, 15.93], [3.56, 0.0, 16.66], [5.34, 1.03, 17.39], [3.56, 0.0, 18.84], [5.34, 1.03, 19.57], [3.56, 2.06, 20.29], [5.34, 0.91, 21.81], [3.66, 1.94, 22.49], [-0.21, 6.07, 23.17], [3.49, 2.07, 24.53], [-0.01, 6.09, 25.29], [4.29, 1.17, 26.86], [1.78, 5.14, 7.15], [1.78, 3.08, 7.95], [3.56, 4.11, 8.68], [1.78, 3.08, 10.08], [3.56, 4.11, 10.83], [1.78, 5.14, 11.55], [3.56, 4.11, 13.02], [1.78, 5.14, 13.75], [1.78, 3.09, 14.48], [1.78, 5.14, 15.93], [1.78, 3.09, 16.66], [3.56, 4.11, 17.39], [1.78, 3.09, 18.84], [3.56, 4.11, 19.57], [1.78, 5.14, 20.29], [3.4, 4.05, 21.96], [1.65, 5.06, 22.54], [1.22, 3.23, 23.68], [1.84, 5.82, 24.48], [1.46, 2.87, 25.72], [3.07, 4.06, 26.11], [2.78, 4.21, 46.62], [5.15, 0.1, 46.07], [0.4, 0.1, 44.13], [2.78, 4.22, 42.19], [5.16, 0.11, 41.58], [2.78, 4.22, 39.81], [5.16, 0.1, 39.2], [0.41, 0.11, 37.28], [2.78, 4.22, 35.36], [5.16, 0.11, 34.74], [2.78, 4.22, 32.98], [5.15, 0.1, 32.36], [0.43, 0.1, 30.56], [2.88, 4.18, 28.58], [7.08, 0.03, 27.59], [2.78, 0.1, 46.62], [1.59, 2.16, 46.07], [3.97, 2.16, 44.13], [2.78, 0.1, 42.19], [1.59, 2.16, 41.58], [2.78, 0.1, 39.81], [1.6, 2.16, 39.2], [3.97, 2.16, 37.28], [2.78, 0.11, 35.36], [1.59, 2.16, 34.74], [2.78, 0.1, 32.98], [1.6, 2.17, 32.37], [3.96, 2.08, 30.39], [2.44, 0.19, 28.3], [1.56, 2.41, 27.9], [-0.78, 2.16, 46.62], [-1.97, 4.21, 46.07], [0.4, 4.22, 44.13], [-0.79, 2.16, 42.19], [-1.97, 4.22, 41.58], [-0.78, 2.16, 39.81], [-1.97, 4.22, 39.2], [0.41, 4.22, 37.28], [-0.78, 2.16, 35.36], [-1.97, 4.22, 34.74], [-0.78, 2.16, 32.98], [-1.96, 4.22, 32.36], [0.36, 4.31, 30.36], [-0.73, 2.09, 28.54], [-2.0, 3.79, 27.65]], "largest_force_eV_per_A": 0.057}, "notes_on_the_results": {"warnings": ["The joined cell has rearranged, moving an atom of O in HfO₂ by 1.3 Å and an atom of O in La₂O₂S by 2.0 Å, and another search could end elsewhere."]}, "run_times": ["structure search with the learned potential PET-MAD and D3 (129 atoms): 326 s on 16 vCPUs (AMD EPYC).", "r²SCAN+rVV10 potentials and edges of a bulk crystal in our DFT code, 2 runs (3 to 5 atoms): 5 to 7 s each on 16 vCPUs (AMD EPYC, Intel Xeon).", "HSE06 band edges of a bulk crystal in our DFT code, 2 runs (3 to 5 atoms): 8 s each on 16 vCPUs (AMD EPYC, Intel Xeon).", "r²SCAN+rVV10 relaxation of a slab in our DFT code, 3 runs (45 to 129 atoms): 138 to 1,022 s each on 16 vCPUs (AMD EPYC, Intel Xeon).", "r²SCAN+rVV10 single point of a slab in our DFT code, 3 runs (45 to 129 atoms): 75 to 175 s each on 16 vCPUs (AMD EPYC, Intel Xeon)."]}